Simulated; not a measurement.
{"series": "Single impacts of Cl on amorphous SiO₂ with 1.4 free OH per nm², along the normal, aimed at point 1 of an evenly scattered sequence", "what_changes": "the impact's energy", "about": "These values are gathered from the members' own records, and the series may have further members that aren't given here. A pair of members is compared in the methods that have both. The methods disagree on it if two put it in opposite orders, each by more than any stated margin, and it's otherwise too close to tell if one is within that margin. Signs are counted likewise. A percentage is null where the mean size is within the margin. Agreement between methods doesn't show that they're right.", "quantities": [{"quantity": "the share of its energy that the projectile takes away, in %", "methods_and_checks": ["Each value is from one trajectory of a neutral atom into a slab at rest, by Born–Oppenheimer dynamics in VASP in the functional that is named. It hasn't been checked against measurements. The periodic cells are small, which can change what leaves and the damage. Such cells were tested against much larger ones with Ar, on a learned potential. Where either cell lost an atom off its top, both lost as many in about 70%. The counts of broken bonds differed by 28% of their mean. Bonds are judged by distance."], "members": [{"member": "5 eV", "note": "In r²SCAN: The Cl stays, and once relaxed lies 0.4 Å above the host's top, bonded to 1 Si (2.03 Å). Nothing leaves within 247 fs. Once relaxed, atoms of the slab that have moved by over 1 Å: 1 O and 1 H (the deepest began 0.6 Å beneath the host's top). The furthest move is 1.17 Å. Bonds between its remaining atoms that are broken: 1 Si–O. New ones: none. Its own record lists a doubt.", "r²SCAN": 0.0}, {"member": "25 eV", "note": "In r²SCAN: The Cl hasn't left by the end, when it's 0.2 Å above the host's top, with 0.7 eV of kinetic energy. Knocked out through the back: O. The impact reaches the slab's back, so the slab wasn't relaxed. Its own record lists a doubt.", "r²SCAN": 0.0}]}, {"quantity": "the projectile's greatest depth beneath the host's highest atom, in Å", "methods_and_checks": ["Each value is from one trajectory of a neutral atom into a slab at rest, by Born–Oppenheimer dynamics in VASP in the functional that is named. It hasn't been checked against measurements."], "members": [{"member": "5 eV", "note": "Its own record lists a doubt.", "r²SCAN": 0.01}, {"member": "25 eV", "note": "Its own record lists a doubt.", "r²SCAN": 1.7}]}, {"quantity": "the greatest kinetic energy of any of the slab's atoms, in eV", "methods_and_checks": ["Each value is from one trajectory of a neutral atom into a slab at rest, by Born–Oppenheimer dynamics in VASP in the functional that is named. It hasn't been checked against measurements."], "members": [{"member": "5 eV", "note": "Its own record lists a doubt.", "r²SCAN": 2.31}, {"member": "25 eV", "note": "Its own record lists a doubt.", "r²SCAN": 13.01}]}, {"quantity": "the potential energy at the step with the greatest force on the projectile, in eV", "methods_and_checks": ["Single points in VASP on structures from one r²SCAN trajectory for each member, counted from the slab at rest and the projectile far away. All the methods share those structures, and what an impact leaves is partly chance, so their agreement doesn't make a jump between members a trend. No such energy has been checked against a measurement."], "members": [{"member": "5 eV", "note": "Its own record lists a doubt.", "r²SCAN": 1.66, "r²SCAN+rVV10": 1.56, "PBEsol": 1.31, "RPBE": 2.04}, {"member": "25 eV", "note": "Its own record lists a doubt.", "r²SCAN": 8.51, "r²SCAN+rVV10": 8.38, "PBEsol": 7.7, "RPBE": 8.89}], "agreement": {"margin": 0.2, "all methods": {"on_each_member's_sign": {"agree": 2, "disagree": 0}, "on_each_pair's_order": {"agree": 1, "disagree": 0}}, "r²SCAN+rVV10 against r²SCAN": {"on_each_member's_sign": {"agree": 2, "disagree": 0}, "on_each_pair's_order": {"agree": 1, "disagree": 0}, "mean_difference": -0.115, "mean_absolute_difference_as_percent_of_the_mean_size": 2.3, "mean_absolute_difference_in_changes_between_members_as_percent_of_their_mean_size": 0.4}, "PBEsol against r²SCAN": {"on_each_member's_sign": {"agree": 2, "disagree": 0}, "on_each_pair's_order": {"agree": 1, "disagree": 0}, "mean_difference": -0.58, "mean_absolute_difference_as_percent_of_the_mean_size": 11.4, "mean_absolute_difference_in_changes_between_members_as_percent_of_their_mean_size": 6.7}, "RPBE against r²SCAN": {"on_each_member's_sign": {"agree": 2, "disagree": 0}, "on_each_pair's_order": {"agree": 1, "disagree": 0}, "mean_difference": 0.38, "mean_absolute_difference_as_percent_of_the_mean_size": 7.5, "mean_absolute_difference_in_changes_between_members_as_percent_of_their_mean_size": 0.0}}}]}